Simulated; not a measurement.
{"material": "I4/mcm V₅Si₃(110) on I4₁/amd TbVO₄(100)", "family": "metals on semiconductors and insulators", "design": {"substrate": "TbVO4", "film": "V5Si3", "fit": 1}, "method": "One abrupt interface between two stoichiometric slabs in vacuum, at 0 K, with the film strained to the substrate. Indices are on the axes of each space group's standard setting. Each crystal was relaxed beforehand in r²SCAN+rVV10 in VASP. The learned potential PET-MAD ranked its faces and endings, and with D3 chose the arrangement, and but for magnetic metals and some other magnets set the film's thinning and inner displacements and each slab's far face, which DFT holds as they are. r²SCAN+rVV10 in our DFT code (PAW, 480 eV, dipole correction) relaxed up to 6 Å on each side of the interface, and the same atoms of each slab alone, for up to three pairs of endings. The values are those of the pair with the highest work of separation less the cost of its two cuts, which is the potential's less what the bare slabs gain in DFT. Band edges are those of the unstrained bulk crystals in HSE06, plus any spin–orbit shift from r²SCAN in VASP, lined up by the atoms' potentials in each slab's middle, and followed to the interface along any field there.", "check_against_measurements": {"summary": "The barriers were compared with published measurements on 249 pairs, whatever face was measured and with a pair's two barriers related by its measured gap, and were 0.45 eV off for electrons and 0.53 for holes (root mean square), with the largest misses on wide gaps. Their differences between two substrates under one metal beat predicting none, though for electrons only narrowly without the gaps of over 5 eV, but those between two metals on one substrate didn't: they were 0.44 eV off against 0.38, though 70% of those measured at 0.2 eV or more had the right sign. The works were compared with those of 62 pairs, mostly from liquid drops on ceramics or glass and then raised by 28% (the median by which the solid metals' calculated surface energies exceed their liquids' measured surface tensions), and were 0.76 J/m² too high on average, most of all on nitrides, SiC and diamond, and their differences were worse than predicting none (1.04 against 0.54 J/m²). The dipole is unchecked. Where two metals' barriers were calculated to differ by 0.65 eV or more, the measured difference was typically a third of that, so a ranking of metals is the calculation's, and may not hold in real contacts. The 25 electron barriers that were calculated at 0.6 eV or less, with 1.5 eV or more for holes, were 0.5 eV too low on average. About a fifth of the library was added after this comparison: most of its magnets, ordered alloys and semimetals, every crystal of over 24 atoms, and those with Pr, Nd or a noble gas. Eleven electron barriers with those metals, seven of them Cr's, were then 0.77 eV off, or 0.43 without Cr on BN, which was 2.2 eV too low. Three more were stopped unfinished.", "properties": {"electron barrier": {"bar": "missed, with an error in a change of substrate of 0.63 eV, against a bar of 0.40 and 1.31 for predicting no change", "least_change_taken_as_resolved": "0.65 eV"}, "hole barrier": {"bar": "missed, with an error in a change of substrate of 0.80 eV, against a bar of 0.40 and 1.71 for predicting no change", "least_change_taken_as_resolved": "0.8 eV"}}, "failed": {"a barrier's change between two metals on one substrate": "an error of 0.44 eV, against a bar of 0.40 and 0.38 for predicting no change", "work of separation": "an error in a change of 1.04 J/m², against a bar of 0.45 and 0.54 for predicting no change"}}, "known_limit": "Against measurements of liquid metals on crystals with a gap, this method's works of separation did worse than predicting no change. They are those of ideal, clean faces, and can be many times the measured ones, above all on diamond, SiC and nitrides. Where our DFT code holds a lanthanide's 4f shell in the core, it uses pslibrary's PAW files with an added f projector. That projector was set by agreement with VASP, so a repeat in VASP isn't wholly independent.", "warnings": ["The 4f electrons of Tb are held in the core, as for a trivalent atom, by pslibrary's PAW files with an added f projector that was set by agreement with VASP.", "Nothing tests how far the two crystals would react in time, or whether this interface could be grown. Other faces, endings or oxygen contents can give very different values."], "caution": "Some of these results are doubtful; see the notes after them.", "substrate": {"formula": "TbVO4", "space_group": "I4_1/amd", "lattice_lengths_A": [7.128, 7.128, 6.293], "face": "(100)", "cells_in_the_ending": 1, "outer_planes_before_relaxing": "O₂, Tb₂V₂O₄ at 1.3 Å, O₂ at 2.6 Å", "on_the_relaxed_bare_face": "each element's outermost atom lies at a depth of 0.0 Å for O, 1.2 Å for V and 1.3 Å for Tb", "hse06_gap_eV": 4.46, "r2scan_rvv10_gap_without_spin_orbit_coupling_eV": 3.3, "spin_orbit_coupling_included": true, "bare_ionisation_energy_eV": 8.65, "bare_electron_affinity_eV": 4.19}, "film": {"formula": "V5Si3", "space_group": "I4/mcm", "lattice_lengths_A": [9.34, 9.34, 4.69], "face": "(110)", "cells_in_the_ending": 1, "outer_planes_before_relaxing": "V₂Si, V₂ at 1.0 Å, V₂Si₂ at 2.3 Å", "on_the_relaxed_bare_face": "each element's outermost atom lies at a depth of 0.0 Å for Si and 0.1 Å for V", "note": "The lattice lengths are the unstrained crystal's, and the bare levels the strained film's.", "bare_work_function_eV": 4.21}, "fit": "3 cells of V₅Si₃(110) on 2 of TbVO₄(100), with [1-1-3] along [01-1], in 89.7 Å² and 240 atoms; the film is strained by +1.3% and −4.7% in the plane and +1.3% along its normal", "values": {"electron_barrier_eV": 0.4, "hole_barrier_eV": 4.05, "work_of_separation_J_per_m2": 2.03, "shortest_distance_across_A": 1.9, "interface_dipole_eV": -0.39}, "standard_errors": {"electron_barrier_eV": 0.2, "hole_barrier_eV": 0.2, "interface_dipole_eV": 0.2}, "definitions": {"electron_barrier_eV": "The substrate's conduction edge less the Fermi level.", "hole_barrier_eV": "The Fermi level less the substrate's valence edge.", "work_of_separation_J_per_m2": "The energy to part the interface into two relaxed slabs, with the film still strained.", "shortest_distance_across_A": "The shortest distance between an atom of the substrate and one of the film.", "interface_dipole_eV": "How far joining raises the film's levels against the substrate's, from where a common vacuum level puts them.", "standard_errors": "Rough allowances for tied endings, a field in a slab, charge in r²SCAN's bands or a semimetal's gap on the k-mesh. They aren't statistical, and leave out the method's own error."}, "search": ["the learned potential PET-MAD, with D3's dispersion, relaxed 30 placings of 3 pairs of endings, and has a work of separation of 2.21 J/m² for this one", "TbVO₄ ends, before relaxing and in one cell of its face, in O₂, Tb₂V₂O₄ at 1.3 Å, O₂ at 2.6 Å", "V₅Si₃ ends, before relaxing and in one cell of its face, in V₂Si, V₂ at 1.0 Å, V₂Si₂ at 2.3 Å", "the potential has no spin, and was given Y in place of Tb"], "other_endings": ["in the same DFT with V₅Si₃ ending in Si, V₂Si at 1.0 Å, V₂ at 2.0 Å (the cut goes through a plane of Si₂, and leaves it partly filled, with Si), which ranks 1.01 J/m² behind: electron barrier 0.41 eV, hole barrier 4.05 eV, dipole +0.30 eV and work of separation 1.12 J/m², with a bare work function of 4.91 eV for V₅Si₃ and Si–O nearest across (its joined cell's furthest atom, of O, moved 0.90 Å; less sure, for charge in r²SCAN's own bands)", "in the same DFT with V₅Si₃ ending in Si₂, V₂Si at 1.0 Å, V₂ at 2.0 Å, which ranks 1.33 J/m² behind: electron barrier 0.40 eV, hole barrier 4.06 eV, dipole +0.27 eV and work of separation 0.68 J/m², with a bare work function of 4.86 eV for V₅Si₃ and Si–O nearest across (its joined cell's furthest atom, of O, moved 0.82 Å; less sure, for charge in r²SCAN's own bands)"], "bonding": "shortest distance across 1.90 Å (V–O, the film's atom first); contacts within 1.17 times their covalent radii and 0.7 Å of both atoms' shortest: V–O 19.0 per nm² at 1.90–2.17 Å, V–V 2.2 per nm² at 2.65–2.75 Å, Si–Tb 4.5 per nm² at 2.82–3.33 Å", "structure": {"cell_A": [[6.293, 7.128, 0.0], [-6.293, 7.128, 0.0], [0.0, 0.0, 48.0]], "symbols": "O O Tb Tb V V O O O O O O O O Tb Tb V V O O O O O O O O Tb Tb V V O O O O O O O O Tb Tb V V O O O O O O O O Tb Tb V V O O O O O O O O Tb Tb V V O O O O O O O O Tb Tb V V O O O O O O O O Tb Tb V V O O O O O O O O Tb Tb V V O O O O O O O O Tb Tb V V O O O O O O O O Tb Tb V V O O O O O O O O Tb Tb V V O O O O O O Si Si V V Si V V V V Si Si V V Si V V Si Si V V Si V V V V Si Si V V Si V V Si Si V V Si V V V V Si Si V V Si V V Si Si V V Si V V V V Si Si V V Si V V Si Si V V Si V V V V Si Si V V Si V V Si Si V V Si V V V V Si Si V V Si V V", "substrate_atoms": 144, "positions_from_the_learned_potential_A": [[-1.16, 10.69, 7.16], [-0.41, 7.13, 7.16], [-4.76, 7.12, 8.48], [-3.1, 10.69, 8.48], [-0.0, 10.69, 8.34], [-1.56, 7.12, 8.35], [1.14, 2.26, 8.29], [-2.71, 8.43, 8.29], [1.14, 4.86, 8.29], [3.59, 5.82, 8.29], [-0.5, 7.12, 9.72], [-1.07, 10.69, 9.72], [-4.25, 7.12, 10.65], [2.68, 3.56, 10.65], [-1.56, 10.69, 11.94], [6.28, 7.13, 11.94], [-3.14, 7.13, 11.96], [1.57, 3.56, 11.96], [4.24, 5.82, 11.97], [0.48, 4.87, 11.97], [-2.06, 8.44, 11.97], [0.49, 2.25, 11.97], [2.67, 3.56, 13.26], [-4.24, 7.13, 13.26], [-1.09, 10.69, 14.2], [-0.48, 7.13, 14.2], [1.57, 7.13, 15.51], [3.15, 3.56, 15.51], [0.0, 3.56, 15.51], [-1.57, 7.13, 15.51], [1.09, 2.25, 15.51], [-2.67, 8.44, 15.51], [1.09, 4.88, 15.51], [3.63, 5.81, 15.51], [-0.48, 7.13, 16.83], [-1.09, 10.69, 16.83], [-4.24, 7.13, 17.76], [2.67, 3.56, 17.76], [-1.57, 10.69, 19.08], [0.0, 0.0, 19.08], [-3.15, 7.13, 19.08], [1.57, 3.56, 19.08], [4.24, 5.81, 19.08], [0.48, 4.88, 19.08], [-2.05, 8.44, 19.08], [0.48, 2.25, 19.08], [2.67, 3.56, 20.39], [-4.24, 7.13, 20.39], [-1.09, 10.69, 21.33], [-0.48, 7.13, 21.33], [1.6, 7.12, 22.63], [3.14, 3.57, 22.59], [0.04, 3.56, 22.6], [-1.58, 7.09, 22.61], [1.12, 2.24, 22.61], [-2.65, 8.42, 22.72], [1.13, 4.86, 22.61], [3.63, 5.84, 22.67], [-0.43, 6.93, 23.88], [-1.16, 10.81, 23.85], [-4.29, 6.8, 25.17], [2.53, 3.49, 24.99], [-1.64, 10.59, 25.93], [-0.02, 14.03, 26.01], [-3.16, 7.2, 26.46], [1.53, 3.5, 26.41], [4.27, 5.74, 25.9], [0.48, 4.94, 26.43], [-2.1, 8.38, 25.85], [0.45, 2.06, 26.42], [2.84, 3.61, 27.61], [-4.38, 7.46, 27.89], [-1.16, 3.56, 7.16], [5.89, 7.13, 7.16], [1.53, 7.12, 8.48], [-3.1, 3.56, 8.48], [-0.0, 3.56, 8.34], [4.73, 7.12, 8.35], [1.14, 9.39, 8.29], [3.59, 8.43, 8.29], [1.14, 11.99, 8.29], [-2.7, 5.82, 8.29], [5.79, 7.12, 9.72], [-1.07, 3.56, 9.72], [2.04, 7.12, 10.65], [2.68, 10.69, 10.65], [-1.56, 3.56, 11.94], [-0.01, 7.13, 11.94], [3.15, 7.13, 11.96], [1.57, 10.69, 11.96], [-2.06, 5.82, 11.97], [0.48, 12.0, 11.97], [4.24, 8.44, 11.97], [0.49, 9.38, 11.97], [2.67, 10.69, 13.26], [2.05, 7.13, 13.26], [-1.09, 3.56, 14.2], [5.81, 7.13, 14.2], [-4.72, 7.13, 15.51], [3.15, 10.69, 15.51], [-0.0, 10.69, 15.51], [4.72, 7.13, 15.51], [1.09, 9.38, 15.51], [3.63, 8.44, 15.51], [1.09, 12.01, 15.51], [-2.67, 5.81, 15.51], [5.81, 7.13, 16.83], [-1.09, 3.56, 16.83], [2.05, 7.13, 17.76], [2.67, 10.69, 17.76], [-1.57, 3.56, 19.08], [0.0, 7.13, 19.08], [3.15, 7.13, 19.08], [1.57, 10.69, 19.08], [-2.05, 5.81, 19.08], [0.48, 12.01, 19.08], [4.24, 8.44, 19.08], [0.48, 9.38, 19.08], [2.67, 10.69, 20.39], [2.05, 7.13, 20.39], [-1.09, 3.56, 21.33], [5.81, 7.13, 21.33], [-4.69, 7.12, 22.63], [3.15, 10.69, 22.6], [0.01, 10.71, 22.6], [4.72, 7.15, 22.62], [1.09, 9.38, 22.68], [3.62, 8.45, 22.66], [1.12, 12.01, 22.64], [-2.69, 5.8, 22.61], [5.87, 7.2, 23.91], [-1.04, 3.57, 23.94], [2.04, 7.17, 25.11], [2.79, 10.75, 25.07], [-1.51, 3.55, 26.06], [-0.05, 7.15, 25.97], [3.17, 6.94, 26.45], [1.5, 10.38, 26.17], [-2.0, 5.8, 26.55], [0.39, 11.73, 26.51], [4.17, 8.45, 26.52], [0.36, 9.31, 25.59], [2.01, 9.87, 27.88], [1.82, 6.92, 27.81], [2.27, 4.9, 40.84], [-4.02, 9.65, 40.84], [0.39, 3.71, 39.75], [-2.14, 3.71, 39.76], [-0.88, 6.09, 39.82], [-3.1, 6.09, 38.82], [1.35, 6.09, 38.82], [-0.88, 7.24, 37.51], [-0.88, 4.93, 37.51], [1.21, 3.71, 37.48], [-2.96, 3.71, 37.48], [1.36, 6.08, 36.13], [-3.11, 6.09, 36.13], [-0.87, 6.09, 35.27], [-2.12, 3.71, 35.19], [0.37, 3.71, 35.18], [-4.02, 9.65, 34.15], [2.27, 4.9, 34.15], [0.37, 6.09, 33.14], [-2.12, 6.08, 33.11], [-0.89, 3.72, 33.09], [-3.11, 3.71, 32.16], [1.32, 3.69, 32.21], [-0.86, 4.86, 30.9], [-0.86, 7.29, 30.75], [1.22, 6.0, 30.85], [-2.96, 6.02, 30.77], [1.48, 3.66, 29.41], [-3.19, 3.71, 29.36], [-0.87, 3.6, 28.83], [-1.95, 5.85, 28.5], [0.5, 5.63, 28.5], [-4.02, 7.28, 40.84], [-4.02, 4.9, 40.84], [0.39, 13.21, 39.75], [4.16, 6.09, 39.76], [-0.88, 1.34, 39.82], [3.19, 8.46, 38.82], [-4.94, 8.46, 38.82], [-0.88, 2.48, 37.51], [5.42, 7.31, 37.51], [-5.08, 6.08, 37.48], [3.33, 6.09, 37.48], [-4.93, 8.46, 36.13], [3.19, 8.47, 36.13], [-0.87, 1.33, 35.27], [4.17, 6.08, 35.19], [0.37, 13.21, 35.18], [-4.02, 4.9, 34.15], [-4.02, 7.28, 34.15], [0.37, 1.33, 33.15], [4.16, 8.47, 33.1], [-0.87, 13.23, 33.06], [3.2, 6.12, 32.17], [-4.93, 6.12, 32.15], [5.4, 7.29, 30.86], [-0.89, 2.52, 30.94], [1.22, 1.39, 30.84], [3.28, 8.53, 30.75], [-4.93, 6.15, 29.39], [3.07, 6.32, 29.4], [5.31, 6.13, 28.71], [4.31, 8.5, 28.47], [0.42, 1.49, 28.5], [2.27, 9.65, 40.84], [2.27, 7.27, 40.84], [0.39, 8.46, 39.75], [-2.14, 8.46, 39.76], [-0.88, 10.84, 39.82], [3.19, 3.71, 38.82], [1.35, 10.84, 38.82], [-0.88, 11.99, 37.51], [-0.88, 9.69, 37.51], [1.21, 8.46, 37.48], [-2.96, 8.46, 37.48], [1.36, 10.84, 36.13], [3.19, 3.71, 36.13], [-0.87, 10.84, 35.27], [-2.12, 8.46, 35.19], [0.37, 8.46, 35.18], [2.28, 7.28, 34.15], [2.27, 9.65, 34.15], [0.38, 10.83, 33.12], [-2.1, 10.83, 33.18], [-0.87, 8.43, 33.02], [-3.09, 8.43, 32.15], [1.35, 8.44, 32.14], [-0.86, 9.63, 30.84], [-0.89, 12.08, 30.87], [1.21, 10.91, 30.83], [-2.99, 10.83, 30.97], [1.39, 8.43, 29.21], [-3.15, 8.22, 29.41], [-0.96, 8.64, 28.58], [-2.1, 10.93, 28.85], [0.42, 11.1, 28.48]], "relaxed_positions_A": [[-1.16, 10.69, 7.16], [-0.41, 7.13, 7.16], [-4.76, 7.12, 8.48], [-3.1, 10.69, 8.48], [-0.0, 10.69, 8.34], [-1.56, 7.12, 8.35], [1.14, 2.26, 8.29], [-2.71, 8.43, 8.29], [1.14, 4.86, 8.29], [3.59, 5.82, 8.29], [-0.5, 7.12, 9.72], [-1.07, 10.69, 9.72], [-4.25, 7.12, 10.65], [2.68, 3.56, 10.65], [-1.56, 10.69, 11.94], [6.28, 7.13, 11.94], [-3.14, 7.13, 11.96], [1.57, 3.56, 11.96], [4.24, 5.82, 11.97], [0.48, 4.87, 11.97], [-2.06, 8.44, 11.97], [0.49, 2.25, 11.97], [2.67, 3.56, 13.26], [-4.24, 7.13, 13.26], [-1.09, 10.69, 14.2], [-0.48, 7.13, 14.2], [1.57, 7.13, 15.51], [3.15, 3.56, 15.51], [0.0, 3.56, 15.51], [-1.57, 7.13, 15.51], [1.09, 2.25, 15.51], [-2.67, 8.44, 15.51], [1.09, 4.88, 15.51], [3.63, 5.81, 15.51], [-0.48, 7.13, 16.83], [-1.09, 10.69, 16.83], [-4.24, 7.13, 17.76], [2.67, 3.56, 17.76], [-1.57, 10.69, 19.08], [0.0, 0.0, 19.08], [-3.15, 7.13, 19.08], [1.57, 3.56, 19.08], [4.24, 5.81, 19.08], [0.48, 4.88, 19.08], [-2.05, 8.44, 19.08], [0.48, 2.25, 19.08], [2.67, 3.56, 20.39], [-4.24, 7.13, 20.39], [-1.09, 10.69, 21.33], [-0.48, 7.13, 21.33], [1.61, 7.11, 22.72], [3.12, 3.57, 22.67], [0.03, 3.56, 22.6], [-1.58, 7.1, 22.61], [1.12, 2.25, 22.64], [-2.65, 8.43, 22.72], [1.13, 4.86, 22.62], [3.64, 5.83, 22.67], [-0.45, 6.93, 23.88], [-1.16, 10.79, 23.86], [-4.29, 6.81, 25.06], [2.54, 3.54, 25.23], [-1.65, 10.56, 25.96], [0.03, 14.02, 26.02], [-3.17, 7.18, 26.41], [1.48, 3.49, 26.67], [4.37, 5.75, 25.79], [0.42, 4.92, 26.51], [-2.08, 8.34, 25.8], [0.36, 2.1, 26.45], [2.76, 2.86, 27.9], [-4.56, 7.4, 27.77], [-1.16, 3.56, 7.16], [5.89, 7.13, 7.16], [1.53, 7.12, 8.48], [-3.1, 3.56, 8.48], [-0.0, 3.56, 8.34], [4.73, 7.12, 8.35], [1.14, 9.39, 8.29], [3.59, 8.43, 8.29], [1.14, 11.99, 8.29], [-2.7, 5.82, 8.29], [5.79, 7.12, 9.72], [-1.07, 3.56, 9.72], [2.04, 7.12, 10.65], [2.68, 10.69, 10.65], [-1.56, 3.56, 11.94], [-0.01, 7.13, 11.94], [3.15, 7.13, 11.96], [1.57, 10.69, 11.96], [-2.06, 5.82, 11.97], [0.48, 12.0, 11.97], [4.24, 8.44, 11.97], [0.49, 9.38, 11.97], [2.67, 10.69, 13.26], [2.05, 7.13, 13.26], [-1.09, 3.56, 14.2], [5.81, 7.13, 14.2], [-4.72, 7.13, 15.51], [3.15, 10.69, 15.51], [0.0, 10.69, 15.51], [4.72, 7.13, 15.51], [1.09, 9.38, 15.51], [3.63, 8.44, 15.51], [1.09, 12.01, 15.51], [-2.67, 5.81, 15.51], [5.81, 7.13, 16.83], [-1.09, 3.56, 16.83], [2.05, 7.13, 17.76], [2.67, 10.69, 17.76], [-1.57, 3.56, 19.08], [0.0, 7.13, 19.08], [3.15, 7.13, 19.08], [1.57, 10.69, 19.08], [-2.05, 5.81, 19.08], [0.48, 12.01, 19.08], [4.24, 8.44, 19.08], [0.48, 9.38, 19.08], [2.67, 10.69, 20.39], [2.05, 7.13, 20.39], [-1.09, 3.56, 21.33], [5.81, 7.13, 21.33], [-4.69, 7.13, 22.69], [3.14, 10.7, 22.66], [0.01, 10.7, 22.61], [4.72, 7.15, 22.62], [1.09, 9.38, 22.67], [3.61, 8.45, 22.65], [1.1, 12.01, 22.64], [-2.69, 5.8, 22.58], [5.86, 7.25, 23.9], [-1.06, 3.57, 23.92], [2.03, 7.04, 25.09], [2.76, 10.77, 25.05], [-1.54, 3.53, 26.07], [-0.03, 7.14, 26.01], [3.18, 6.8, 26.44], [1.52, 10.35, 26.21], [-2.03, 5.79, 26.53], [0.43, 11.72, 26.53], [4.06, 8.41, 26.52], [0.4, 9.29, 25.56], [1.98, 9.84, 27.94], [1.7, 6.97, 27.79], [2.2, 4.93, 40.85], [-4.09, 9.68, 40.86], [0.32, 3.74, 39.77], [-2.2, 3.74, 39.77], [-0.94, 6.12, 39.84], [-3.16, 6.12, 38.83], [1.28, 6.12, 38.83], [-0.94, 7.27, 37.52], [-0.94, 4.97, 37.52], [1.15, 3.74, 37.49], [-3.03, 3.75, 37.49], [1.29, 6.12, 36.14], [-3.17, 6.12, 36.15], [-0.94, 6.12, 35.29], [-2.18, 3.74, 35.2], [0.31, 3.75, 35.2], [-4.08, 9.69, 34.17], [2.21, 4.93, 34.16], [0.3, 6.13, 33.13], [-2.19, 6.13, 33.1], [-0.96, 3.77, 33.09], [-3.16, 3.74, 32.17], [1.25, 3.71, 32.21], [-0.94, 4.89, 30.88], [-0.9, 7.33, 30.77], [1.18, 6.05, 30.84], [-3.03, 6.13, 30.75], [1.4, 3.6, 29.42], [-3.26, 3.75, 29.35], [-0.95, 3.59, 28.83], [-2.04, 5.84, 28.49], [0.45, 5.62, 28.5], [-4.09, 7.31, 40.85], [-4.09, 4.93, 40.86], [0.32, 13.25, 39.77], [4.09, 6.12, 39.77], [-0.94, 1.37, 39.84], [3.13, 8.5, 38.83], [-5.01, 8.5, 38.83], [-0.94, 2.52, 37.52], [5.35, 7.34, 37.52], [-5.15, 6.12, 37.49], [3.27, 6.12, 37.49], [-5.0, 8.49, 36.14], [3.12, 8.5, 36.15], [-0.94, 1.37, 35.29], [4.11, 6.12, 35.2], [0.31, 13.25, 35.2], [-4.08, 4.93, 34.17], [-4.08, 7.31, 34.16], [0.31, 1.36, 33.14], [4.1, 8.5, 33.11], [-0.93, 13.25, 33.07], [3.15, 6.16, 32.19], [-5.0, 6.13, 32.16], [5.36, 7.3, 30.88], [-0.94, 2.52, 30.96], [1.2, 1.34, 30.79], [3.22, 8.47, 30.75], [-4.96, 6.15, 29.35], [2.98, 6.19, 29.25], [5.27, 6.15, 28.7], [4.22, 8.48, 28.45], [0.27, 1.44, 28.5], [2.2, 9.69, 40.85], [2.21, 7.31, 40.86], [0.32, 8.5, 39.77], [-2.2, 8.5, 39.77], [-0.94, 10.87, 39.84], [3.13, 3.75, 38.83], [1.28, 10.87, 38.83], [-0.94, 12.02, 37.52], [-0.94, 9.72, 37.52], [1.15, 8.49, 37.49], [-3.03, 8.5, 37.49], [1.29, 10.87, 36.14], [3.12, 3.75, 36.15], [-0.94, 10.87, 35.29], [-2.18, 8.5, 35.2], [0.31, 8.5, 35.2], [2.21, 7.31, 34.17], [2.21, 9.69, 34.16], [0.31, 10.87, 33.14], [-2.16, 10.86, 33.18], [-0.93, 8.48, 33.02], [-3.14, 8.51, 32.15], [1.29, 8.49, 32.15], [-0.94, 9.68, 30.84], [-0.93, 12.1, 30.87], [1.15, 10.93, 30.84], [-3.06, 11.0, 30.97], [1.34, 8.38, 29.21], [-3.27, 8.31, 29.14], [-0.95, 8.65, 28.6], [-2.19, 10.98, 28.82], [0.37, 11.1, 28.47]], "largest_force_eV_per_A": 0.061}, "notes_on_the_results": {"warnings": ["The Fermi level has reached r²SCAN's own conduction band, whose carriers hold it back, so the barriers are less sure. The edges are read just behind the relaxed atoms."]}, "run_times": ["structure search with the learned potential PET-MAD and D3 (240 atoms): 674 s on 16 vCPUs (AMD EPYC).", "r²SCAN+rVV10 potentials and edges of a bulk crystal in our DFT code (12 atoms): 8 s on 16 vCPUs (AMD EPYC).", "HSE06 band edges of a bulk crystal in our DFT code (12 atoms): 52 s on 16 vCPUs (AMD EPYC).", "r²SCAN+rVV10 relaxation of a slab in our DFT code, 7 runs (96 to 240 atoms): 84 to 1,555 s each on 16 vCPUs (Intel Xeon).", "r²SCAN+rVV10 single point of a slab in our DFT code, 3 runs (240 atoms): 343 to 504 s each on 60 vCPUs (AMD EPYC, Intel Xeon).", "r²SCAN+rVV10 single point of a slab in our DFT code, 4 runs (96 to 144 atoms): 64 to 225 s each on 16 vCPUs (Intel Xeon)."]}